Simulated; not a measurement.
{"film": "amorphous In–Sn oxide (In:Sn = 5:1)", "defect": "one H in an oxygen vacancy", "series": "Single H atoms in oxygen vacancies in amorphous In–Sn oxide (In:Sn = 5:1), from site to site", "method": "Plane-wave PAW DFT in our DFT code, at the one k-point (¼, ¼, ¼) and at the film's own fixed lattice. r²SCAN found the structures, with the middle of a smooth cutoff at 330 eV in the searches and then at 540 eV. HSE06, DD-PBE0 and HISS are single points at those structures, at 510 eV. DD-PBE0 has 1/ε∞ = 0.242 of exact exchange, by the film's calculated ε∞, and HISS is a double range-separated hybrid. An even number of electrons was relaxed without spin, and then tested for a lower magnetic state in r²SCAN, but in the hybrids only at saddles with a narrow gap. \"HSE06, relaxed\" is no single point, but has each structure converged again in HSE06. At each charge DFT relaxed starting structures about the site, and for a full shell that stayed there a learned potential proposed more. The lowest form at the site was taken, which needn't be the lowest in the cell. Where hops were searched, it then settled, step by step, into any lower minimum that it reaches with its electrons kept, either over less than 0.2 eV or, if that minimum is no hop away, by a way no higher than its lowest hop. Values are for the settled form unless they say otherwise. Only forms with the H on metal were searched, and a hydroxyl beside trapped electrons may lie lower, as one did by 1.1 eV in r²SCAN in a cell of amorphous SnO₂. Further electrons count as the defect's if a metal within 4.2 Å of the H has a good share of them, so their trap may be a new bond beside it. Some starts at −1 moved metals, an O or the H by 1 to 3 Å to make room for one, and how fast such a form arises is unknown. The learned potential followed up only the first round of those starts, and only where that gave a new or lower form. A hop moves an O or H by over 1.5 Å to another site, or changes what an H is bonded to. It keeps any trapped electrons at every minimum and saddle on its way, and in r²SCAN has a barrier back of at least 0.15 eV. Its barrier is r²SCAN's highest saddle over the start, with no zero-point energy or correction for images. Where it has several, those within 0.1 eV of that one were tested too, and some lower ones, as where its prefactor is large. Its rate adds the waiting time over any of them that lengthens the wait by a quarter or more in some method. An untested one may still be the slowest. A rate is along that one way, and counts no time in any minimum but the start. A hop's end may fall further. A single hop may be undone, so these aren't the activation energies of diffusion. Climbing-image nudged elastic bands (NEBs) ran towards the likeliest neighbouring minima. A saddle was sought at each hump, and any that converged was relaxed down both sides, until saddles, or NEBs with no hump, joined the two ends, or a few rounds had run. The lowest hops found are given, with each sort of end in turn. Rates are from harmonic transition-state theory with quantum modes and no thermal expansion, times Skodje and Truhlar's tunnelling factor for a parabolic barrier. A prefactor is one saddle's rate divided by exp(−barrier/kT), so it includes the zero-point energy, which the barrier leaves out. Every method's rate has r²SCAN's prefactor, in which any other mode within 15 cm⁻¹ of zero counts as 15. The modes are the whole cell's, at the lower cutoff. Structures and charges are r²SCAN's. A metal counts as bonded to O and to H within 2.65 and 2.45 Å for In and 2.6 and 2.35 Å for Sn. A bond to O is broken or made if it passes that by 0.15 Å on both sides. Coordinates are in Å from the O, the vacant site, the H or the middle of two H.", "film's_making": "The film is modelled by 6 cubic and periodic cells of 155 atoms, with no surface and no hydrogen of their own. They're fully oxidised (In at +3, Sn at +4), so no cation dopes them, and they have no carriers. A learned potential cooled each from a melt, at 30 K/ps from 1,900 to 700 K, at no pressure. Its cations began mixed at random, and cells so small can't show whether they would separate. 3 more of this film's cells were dropped for beginning to crystallise. r²SCAN relaxed the cells to zero pressure, though a cube keeps a shear stress, mostly of 1 to 2 GPa, and aged them: it put a vacancy (neutral, and +2) or a proton at each O, or a hydride beside each metal atom, relaxed, undid that and relaxed again, and kept forms that were over 0.04 eV lower with no O–O or metal–metal bond. A wider search can still find lower ones. A sputtered or ALD film isn't made so, and its structure may differ.", "known_errors": "A random sample of defects was repeated, across some tens of amorphous oxides of In or Sn with various other cations. At the same structures, 55 r²SCAN barriers differed in VASP by 0.04 eV (root mean square; 5% of their mean). Against the RPA at the same structures, 227 barriers differed by 14% of their mean in r²SCAN, 8% in HSE06, 7% in DD-PBE0 and 18% in HISS (root mean squares). On average r²SCAN's were 7% lower, and HISS's 7% higher. The following tests are of the same methods in amorphous In–Ga–Zn oxides, and not in this film. At 34 sites r²SCAN's search was repeated with twice the effort and another seed. Of their 50 lowest barriers, 37 stayed within 0.05 eV. The rest moved by a median of 24%, and three several-fold, mostly as the defect began in another form. At the full cutoff and with opposite finite differences, 12 hops' r²SCAN prefactors moved by 0.08 of a decade (root mean square; 20%), but the harmonic approximation itself wasn't tested. Converged again in cells eight times as large, in r²SCAN at the lower cutoff, 61 barriers moved by 0.10 eV (root mean square; 12% of their mean), and most where the defect rearranges the film widely. Nine more had saddles whose filled level lay over r²SCAN's conduction edge or within 0.3 eV of it, and at least four of those ionised. Even with their electrons kept at the defect, the nine fell by 25% on average (17% in HSE06 at those structures), and two by over 75%.", "lab_check": "Nothing that this method gives for defects in this film has been checked against measurements. Against six measured amorphous oxides with Sn or Mg, HSE06's gaps were on average 31% too narrow, and HISS's and DD-PBE0's 12 and 15% off (root mean squares). What follows is of the same method in oxides of In, Ga and Zn alone. We found no measured barrier or rate that is known to be this defect's, so these values are unchecked. Models of films' anneals and transistors' drift that were built on like calculations have missed their tests against measurements.", "cell": {"atoms": "In50 Sn10 O95", "side_Å": 12.67, "film's_density_g/cm³": 6.92}, "site": "cell 4, site 110 (In3Sn), an O that was chosen at random, apart from its cell's others", "charges": [{"charge": "+1", "start": {"vacant_O_site_in_the_perfect_film": {"its_metals_(and_how_many_O_each_has)": "In at 2.09 Å (6 O), Sn at 2.14 Å (6 O), In at 2.22 Å (5 O), In at 2.29 Å (6 O)", "Bader_charge_e": -1.29, "electron's_potential_energy_over_the_mean_at_O_eV": -0.16}, "hydrogen_is": "H on metal", "hydrogen": [{"nearest_O_Å": 2.458, "its_metals": "In at 1.88 Å (5 O), Sn at 1.98 Å (5 O)", "Bader_charge_e": -0.48}]}, "search": "36 relaxations at neighbouring places, 11 NEBs and 18 saddles", "ionising": "It can give electrons to the conduction band, as it becomes a hydroxyl. In r²SCAN the lowest such way found has its top 1.15 eV over the start. That is only an upper bound, and has no rate, since the band lies well over its true edge at this k-point.", "hops": [{"hop": "H moves among the metals", "saddles_on_the_way": 3, "H_moves_Å": [2.67], "film's_change": {"furthest_move": "O by 2.08 Å", "move_over_0.5_Å": "11 O and 2 In", "bonds_broken": "11 In–O", "bonds_made": "8 In–O"}, "saddle": {"its_unstable_mode_moves_most": "O", "hydrogen": [{"nearest_O_Å": 2.376, "its_metals": "In at 1.78 Å (4 O), In at 2.17 Å (4 O)", "Bader_charge_e": -0.42}], "moving_O's_metals": "In at 2.06 Å (5 O), In at 2.12 Å (4 O), In at 2.27 Å (6 O)", "atoms_within_3.5_Å_of_the_moving_O_xyz": "O 0.00 0.00 0.00; In -1.06 -1.55 0.85; In 1.47 1.49 0.31; In -0.49 0.37 -2.18; O 1.41 1.43 -1.87; H 2.86 0.38 0.25; O 1.07 -1.21 -2.48; In 2.44 -1.39 -0.93; O -2.06 -0.92 -2.04; O 0.39 -1.74 2.53; O -3.02 -0.82 0.94; O -0.99 -3.08 -0.64; O -2.89 1.50 -0.56; O 1.62 1.20 2.79", "imaginary_wavenumber_cm⁻¹": 78}, "end": {"hydrogen_is": "H on metal", "hydrogen": [{"nearest_O_Å": 2.362, "its_metals": "In at 1.75 Å (4 O), In at 2.31 Å (5 O)", "Bader_charge_e": -0.39}]}, "end_over_the_start_eV": {"r²SCAN": 0.27, "HSE06": 0.09, "DD-PBE0": 0.11, "HISS": -0.16, "HSE06, relaxed": 0.12}, "barrier_eV": {"r²SCAN": 0.66, "HSE06": 0.45, "DD-PBE0": 0.46, "HISS": 0.15}, "barrier's_range_across_methods": {"eV": 0.51, "percent_of_their_mean": 120}, "zero-point_change_eV": 0.04, "other_saddles_that_slow_it": [{"over_r²SCAN's_highest_eV": {"r²SCAN": -0.03, "HSE06": 0.13, "DD-PBE0": 0.12, "HISS": 0.35}, "imaginary_wavenumber_cm⁻¹": 95, "zero-point_change_eV": 0.0, "prefactor_THz": {"100 °C": 16.0, "250 °C": 17.0, "400 °C": 18.0}}], "rates": {"100 °C": {"prefactor_THz": 2.8, "log10_of_the_rate_per_second": {"r²SCAN": 3.5, "HSE06": 5.4, "DD-PBE0": 5.3, "HISS": 6.5}, "range_in_decades": 3.0, "H's_rate_over_D's": 1.1}, "250 °C": {"prefactor_THz": 3.6, "log10_of_the_rate_per_second": {"r²SCAN": 6.2, "HSE06": 7.6, "DD-PBE0": 7.5, "HISS": 8.5}, "range_in_decades": 2.3, "H's_rate_over_D's": 1.0}, "400 °C": {"prefactor_THz": 4.0, "log10_of_the_rate_per_second": {"r²SCAN": 7.6, "HSE06": 8.8, "DD-PBE0": 8.7, "HISS": 9.5}, "range_in_decades": 1.9, "H's_rate_over_D's": 1.0}}, "notes": ["At the saddle, relaxing in HSE06 led to another structure, with a move of 1.1 Å, so that has no value.", "Its rates, and H's over D's (in r²SCAN), count the other saddle given too, while the barrier and the prefactor beside them are those of r²SCAN's highest alone. A height over it is from single points at both saddles, as the search left them, with spin tested only at a narrow gap."]}, {"hop": "H moves among the metals", "saddles_on_the_way": 1, "H_moves_Å": [4.65], "film's_change": {"furthest_move": "O by 0.61 Å", "move_over_0.5_Å": "2 O"}, "saddle": {"its_unstable_mode_moves_most": "H", "hydrogen": [{"nearest_O_Å": 2.053, "its_metals": "In at 1.70 Å (4 O)", "Bader_charge_e": -0.25}], "atoms_within_3.5_Å_of_the_moving_H_xyz": "H 0.00 0.00 0.00; In -1.67 0.11 -0.35; O 1.11 -1.37 -1.05; O 1.98 -0.45 1.75; O -1.63 2.12 0.38; O -1.65 -0.14 2.18; Sn 0.27 -0.57 2.90; In 1.93 -2.22 0.59; O 0.12 -2.40 1.93; O -1.71 0.01 -2.68; O 0.70 1.49 -2.73; In 1.83 -0.22 -2.60; In -0.14 -2.80 -1.91; O 0.44 1.48 3.11; In -1.45 1.99 2.46", "imaginary_wavenumber_cm⁻¹": 63}, "end": {"hydrogen_is": "H on metal", "hydrogen": [{"nearest_O_Å": 2.442, "its_metals": "In at 1.94 Å (5 O), In at 2.11 Å (5 O)", "Bader_charge_e": -0.43}]}, "end_over_the_start_eV": {"r²SCAN": 0.97, "HSE06": 0.98, "DD-PBE0": 0.99, "HISS": 0.99, "HSE06, relaxed": 0.99}, "barrier_eV": {"r²SCAN": 1.4, "HSE06": 1.18, "DD-PBE0": 1.2, "HISS": 0.99}, "barrier's_range_across_methods": {"eV": 0.41, "percent_of_their_mean": 34}, "zero-point_change_eV": 0.05, "rates": {"100 °C": {"prefactor_THz": 1.0, "log10_of_the_rate_per_second": {"r²SCAN": -6.9, "HSE06": -4.0, "DD-PBE0": -4.2, "HISS": -1.4}, "range_in_decades": 5.5, "H's_rate_over_D's": 1.1}, "250 °C": {"prefactor_THz": 1.4, "log10_of_the_rate_per_second": {"r²SCAN": -1.3, "HSE06": 0.7, "DD-PBE0": 0.6, "HISS": 2.6}, "range_in_decades": 3.9, "H's_rate_over_D's": 1.1}, "400 °C": {"prefactor_THz": 1.6, "log10_of_the_rate_per_second": {"r²SCAN": 1.7, "HSE06": 3.3, "DD-PBE0": 3.2, "HISS": 4.8}, "range_in_decades": 3.1, "H's_rate_over_D's": 1.0}}, "notes": ["At the saddle, relaxing in HSE06 led to another structure, with a move of 0.5 Å, so that has no value.", "In HISS there is little or no barrier back, so the end wouldn't last."]}, {"hop": "from H on metal to a hydroxyl", "saddles_on_the_way": 1, "H_moves_Å": [2.22], "film's_change": {"furthest_move": "O by 0.84 Å", "move_over_0.5_Å": "1 O", "bonds_broken": "1 Sn–O"}, "saddle": {"its_unstable_mode_moves_most": "H", "hydrogen": [{"nearest_O_Å": 1.65, "its_metals": "Sn at 1.72 Å (4 O)", "Bader_charge_e": -0.13}], "atoms_within_3.5_Å_of_the_moving_H_xyz": "H 0.00 0.00 0.00; O -1.40 -0.03 0.87; Sn 1.32 -1.05 0.30; In -2.27 0.17 -1.03; O -1.17 1.88 -1.55; O 2.38 0.53 1.20; O 0.48 -2.53 -0.95; In -0.98 1.56 2.20; O 0.51 2.77 1.02; O 2.76 -0.90 -1.18; In 1.68 0.15 -2.69; In 0.55 3.01 -1.30; O -2.15 -1.61 -2.16", "imaginary_wavenumber_cm⁻¹": 869}, "end": {"hydrogen_is": "a hydroxyl", "hydrogen": [{"nearest_O_Å": 0.984, "next_O_Å": 2.81, "between_those_O_Å": 2.71, "nearest_O's_metals": "In at 2.13 Å (5 O), In at 2.20 Å (6 O), In at 2.42 Å (6 O)", "Bader_charge_e": 0.47}], "trapped_electrons": {"of_the_highest_filled_level": "Sn with 4 O has 20% (and gains 0.93 e)"}}, "end_over_the_start_eV": {"r²SCAN": 0.38, "HSE06": 0.29, "DD-PBE0": 0.3, "HISS": 0.42, "HSE06, relaxed": 0.28}, "barrier_eV": {"r²SCAN": 1.62, "HSE06": 1.56, "DD-PBE0": 1.57, "HISS": 1.61, "HSE06, relaxed": 1.54}, "barrier's_range_across_methods": {"eV": 0.08, "percent_of_their_mean": 5}, "zero-point_change_eV": -0.02, "rates": {"100 °C": {"prefactor_THz": 28.0, "log10_of_the_rate_per_second": {"r²SCAN": -8.4, "HSE06": -7.6, "DD-PBE0": -7.7, "HISS": -8.3, "HSE06, relaxed": -7.4}, "range_in_decades": 1.0, "H's_rate_over_D's": 2.0}, "250 °C": {"prefactor_THz": 22.0, "log10_of_the_rate_per_second": {"r²SCAN": -2.2, "HSE06": -1.7, "DD-PBE0": -1.8, "HISS": -2.2, "HSE06, relaxed": -1.5}, "range_in_decades": 0.7, "H's_rate_over_D's": 1.6}, "400 °C": {"prefactor_THz": 20.0, "log10_of_the_rate_per_second": {"r²SCAN": 1.2, "HSE06": 1.6, "DD-PBE0": 1.6, "HISS": 1.2, "HSE06, relaxed": 1.8}, "range_in_decades": 0.6, "H's_rate_over_D's": 1.5}}, "notes": ["At the end, in r²SCAN, the highest filled level lies over the conduction edge or within 0.3 eV of it, so in a larger cell the band may take its electrons."]}]}], "note_on_the_runs": "A run of rough relaxations has up to four, with the time of all and the steps of the longest.", "run_times": ["rough r²SCAN relaxations of a search, in our DFT code, 9 runs (155 atoms): 534 to 1,662 s each on 4 vCPUs (AMD EPYC, Intel Xeon).", "rough r²SCAN bands, with their saddles and descents, in our DFT code, 11 runs (155 atoms): 611 to 5,355 s each on 4 vCPUs (AMD EPYC, AMD EPYC 9755, Intel Xeon).", "r²SCAN saddle search and single point, in our DFT code, 4 runs (155 atoms): 168 to 725 s each on 8 vCPUs (AMD EPYC, Intel Xeon).", "single points in HSE06, DD-PBE0, HISS, with the search for lower states, in our DFT code, 6 runs (155 atoms): 36 to 52 s each on one H100.", "HSE06 saddle search and single point, in our DFT code, 3 runs (155 atoms): 29 to 60 s each on one H100.", "r²SCAN relaxation and single point, in our DFT code, 3 runs (155 atoms): 133 to 319 s each on 8 vCPUs (AMD EPYC, AMD EPYC 9755).", "HSE06 relaxation and single point, in our DFT code, 3 runs (155 atoms): 22 to 34 s each on one H100.", "the whole cell's rough r²SCAN force constants, by finite differences, in our DFT code, 6 runs (155 atoms): 136 to 167 s each on one H100.", "single points in r²SCAN, HSE06, DD-PBE0, HISS, with the search for lower states, in our DFT code, 3 runs (155 atoms): 37 to 44 s each on one H100."]}